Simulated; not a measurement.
{"property": "local vibrational modes of a defect", "host": "θ-Al₂O₃", "formula": "Al2O3", "defect": "Si on a site of Al paired with a vacancy of O", "symbol": "Si_Al–v_O", "charge": "0", "space_group_of_the_host": "C2/m", "series": ["Local modes of Si on a site of Al paired with another defect, in θ-Al₂O₃", "Local modes of Si_Al–v_O in θ-Al₂O₃, by charge", "Local modes of Si_Al–v_O(0) across hosts"], "method": "Every value is calculated by DFT, and not measured, in the plane-wave PAW program VASP 6.6.1, and is in the meta-GGA r²SCAN unless it's under another method's name. The cell has 100 sites, on the lattice of r²SCAN in our DFT code, with one mean-value k-point, a cutoff of 500 eV and the PAW files Al, O_GW_new and Si. Each run began with a rough one in PBEsol. The form and spin that it starts from were the lowest at this charge in HSE06, in a search of many sites, shapes and spins in our DFT code, on an earlier build, in which this charge is stable for some Fermi levels. That leaves out states whose carrier spreads into the host's bands. Such a search misses a lower form in about 4% of cases. r²SCAN relaxed that start, and moved the light atom (Si#1) by ±0.02 Å along three axes. The other force constants began as the perfect supercell's in r²SCAN, with guessed springs for new bonds. Those that a local mode needs were then calculated, by further moves along it, until at least 95% of it lay along calculated moves. That analysis is by our own code. To compare methods, the screened hybrid HSE06 and the GGAs PBEsol and RPBE were each set to relax the defect in that cell, and to move one light atom there along its stiffest axis. All keep that one lattice. Each method's own would change its values. There is no dispersion term, spin–orbit coupling, temperature or zero-point expansion of the lattice.", "lab_check": "For modes of heavier atoms, r²SCAN passed a check against 45 measured lines in semiconductors, with none in an oxide. It found no mode for one. Its harmonic values of the rest were 2.0% off on average and 9% at worst, and its changes between defects in one host were 8% off, with the right sign in 269 of the 270 that were over 3%. HSE06 was about 2% off, and PBEsol and RPBE 3 to 4% too low. Over both H and heavier atoms, 45 isotope shifts were 4.6% off. Most of the measured lines were read in abstracts, reviews and tables, and no mode in a gap of the host's bands was among them.", "known_error": "In 95 defects in oxides, nitrides and other crystals with wide gaps, a cell of about twice this size changed local modes by 0.5% on average and 2.6% at most, but for one that relaxed otherwise. A 2×2×2 k-mesh changed those of about 120 defects by 0.2% on average and 3% at most. Harder PAW files at 950 eV changed 115 defects' modes by 0.5% on average and 7% at most. Moving every atom changed three defects' by at most 0.2%. A mode near a band's edge can count as local in one cell and not in another, and one can be missed if it's weakly localised, above all in a gap, or if it lies mostly on a displaced neighbour. Under 1,000 cm⁻¹ HSE06's values, which come from its forces, are now and then rough. ", "definitions": "A local mode here lies outside the perfect crystal's phonon bands (over 1% above their top, or in a gap and 2.5% clear of them), and has at least 30% of its kinetic energy on the light atoms and their neighbours. The defect's other atoms may have modes of their own, which are given apart, and only where they were calculated and lie over 2% above the bands. The point group is that of the atoms within about 3 Å of the defect, to 0.05 Å. Modes that it makes degenerate are given as one, at their mean, since the cell's shape and its k-points can split them, and can lower the point group too. Wavenumbers are harmonic unless they're called anharmonic, and are for each element's commonest isotope. Whether a mode shows in infrared absorption or Raman scattering isn't calculated. A light atom's force constants and own wavenumbers are with every other atom held, along its three principal axes, and aren't lines of a spectrum. Its quartiles are those of the wavenumbers among which its kinetic energy along that axis is shared once all atoms move. Inside the host's bands these are rough, since they rest mostly on the perfect crystal's force constants, and are no sharp lines. A small v is a vacancy.", "structure_in_r²SCAN": {"shape": "One Si lies on a 4-fold site of Al, with 3 O at 1.70 to 1.76 Å and 1 Al at 2.45 Å. A 3-fold site of O is empty, 1.64 Å from the Si.", "point_group": "C1", "atoms_Å": {"Si#1": "0.000 0.000 0.000", "O#2": "-0.331 0.251 -1.648", "O#3": "0.919 1.447 0.293", "O#4": "-1.206 0.279 1.246", "Al#5": "0.192 -2.444 0.069"}, "largest_force_left_eV/Å": 0.002}, "electrons_in_r²SCAN": {"net_spin_μB": 1, "moments_in_the_atoms'_spheres_μB": {"Si#1": 0.07}, "least_gap_within_one_spin_at_the_k_point_eV": 2.01, "energies_of_other_net_spins_above_it_unrelaxed_eV": {"3 μB": 4.79}}, "top_of_the_host's_phonon_bands_in_r²SCAN": "955 cm⁻¹, from the force constants of a perfect cell of 190 sites. Those lack the long-range field of the longest longitudinal optical waves, which may lie higher, or in a gap. Without that field a gap among the optical bands can also close, and a mode in it then isn't listed.", "local_modes": "In r²SCAN none was found about Si#1, whose motion is shared among the host's own modes, or only weakly localised.", "light_atoms_in_r²SCAN": [{"atom": "Si#1", "neighbours_Å": {"O#2": 1.699, "O#3": 1.739, "O#4": 1.756, "Al#5": 2.453}, "principal_axes": [{"axis": "-0.09 -0.03 1.00", "force_constant_eV/Å²": 29.4, "own_wavenumber_cm⁻¹": 535, "quartiles_cm⁻¹": [310, 450, 690]}, {"axis": "0.15 0.99 0.05", "force_constant_eV/Å²": 26.7, "own_wavenumber_cm⁻¹": 510, "quartiles_cm⁻¹": [290, 470, 640]}, {"axis": "0.98 -0.15 0.08", "force_constant_eV/Å²": 18.1, "own_wavenumber_cm⁻¹": 419, "quartiles_cm⁻¹": [240, 330, 500]}]}], "own_wavenumber_of_Si#1_along_its_stiffest_axis": {"by_method_cm⁻¹": {"r²SCAN": 535, "HSE06": 542, "PBEsol": 521, "RPBE": 526}, "methods'_range_as_%_of_their_mean": 3.9}, "bonds_by_method_Å": {"mean from Si#1 to O#2, O#3 and O#4": {"r²SCAN": 1.732, "HSE06": 1.724, "PBEsol": 1.738, "RPBE": 1.736}}, "host_crystal": {"primitive_cell_Å": ["0.0000 2.9100 0.0000", "-1.3533 0.0000 5.4554", "5.9045 -1.4550 -0.0128"], "supercell_matrices": {"100 sites": [[-2, 1, 1], [-3, -1, -1], [0, -2, 0]]}}, "run_times": ["r²SCAN relaxation, force constants and local modes, in VASP, in the small cell (99 atoms): 1,650 s on 16 vCPUs (Intel Xeon).", "HSE06 relaxation and displacements, in VASP, in the small cell (99 atoms): 2,404 s on 32 vCPUs (Intel Xeon).", "PBEsol relaxation and displacements, in VASP, in the small cell (99 atoms): 498 s on 16 vCPUs (AMD EPYC).", "RPBE relaxation and displacements, in VASP, in the small cell (99 atoms): 506 s on 16 vCPUs (Intel Xeon).", "r²SCAN single point at another spin, in VASP, in the small cell (99 atoms): 134 s on 16 vCPUs (Intel Xeon)."]}